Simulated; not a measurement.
{"formula": "BaSrBi2O6", "space_group": "P2_1", "property": "effective masses", "method": {"name": "r²SCAN without spin–orbit coupling or phonons, as the bare bands' conductivity masses, averaged over each edge's carriers at 300 K", "program": "The DFT code and BoltzTraP2 26.3.1", "known_error": "In our tests against HSE06 with spin–orbit coupling, r²SCAN's mean masses were 8% off for the electrons of 12 semiconductors and 13% off for the holes of nine, which were mostly too light."}, "notes": ["A carrier's mass is the harmonic mean over directions.", "The distance to the next band is the least at one k-point, among the states within 0.1 eV of the edge.", "Spin–orbit coupling on its heavy atoms can change the masses markedly.", "Coordinates of k are in the reciprocal axes of the conventional cell.", "The remaining notes are on the crystal's structure and ground state.", "With spin–orbit coupling a gap in r²SCAN is usually too narrow, so it needn't be nearer the real one than the gap without."], "structure": {"cell": {"a": 6.044, "b": 6.135, "c": 8.67, "beta": 90.56}, "sites": [["Ba", "2a", 0.2417, 0, 0.0014], ["Sr", "2a", 0.2616, 0.9242, 0.5], ["Bi", "2a", 0.2472, 0.4691, 0.2604], ["Bi", "2a", 0.2482, 0.4681, 0.7407], ["O", "2a", 0.0378, 0.7737, 0.7784], ["O", "2a", 0.0523, 0.7549, 0.2186], ["O", "2a", 0.1491, 0.5071, 0.4962], ["O", "2a", 0.3175, 0.4534, 0.0224], ["O", "2a", 0.4436, 0.193, 0.3128], ["O", "2a", 0.4763, 0.1717, 0.6884]], "relaxed_in": "r²SCAN", "starting_structure": "a guess, made by putting other elements into another crystal's structure, and relaxing or resizing it with learned potentials"}, "values": {"electron_mass_mₑ": 0.41, "electron_masses_by_direction_mₑ": {"at 18° from the normal to the bc plane": 0.32, "along b": 0.47, "at 18° from c": 0.48}, "electron_density_of_states_mass_mₑ": 0.59, "effective_density_of_conduction_states_at_300_K_per_cm3": 1.1e+19, "conduction_bottom_at": "near k = (0.47, 0.02, −0.47)", "distance_to_the_next_conduction_band_eV": 0.0, "hole_mass_mₑ": 0.99, "hole_masses_by_direction_mₑ": {"along b": 0.56, "along a": 0.91, "along c": 6.1}, "hole_density_of_states_mass_mₑ": 3.8, "effective_density_of_valence_states_at_300_K_per_cm3": 1.9e+20, "valence_top_at": "zone-boundary point k = (0.5, 0.5, −0.5)", "distance_to_the_next_valence_band_eV": 0.0}, "ground_state": {"method": "r²SCAN", "program": "dft", "energy_above_hull_meV_per_atom": 4, "magnetic_order": "none"}, "notes_on_the_results": {"notes": ["Two bands meet at the valence top.", "The remaining notes are on the crystal's structure and ground state.", "At its size, the gap in r²SCAN is typically 20 to 40% too narrow, by our tests, and can be under half the real one."]}, "run_times": {"this_property": ["r²SCAN single point with band energies, 6 runs (20 atoms, 72 k-points): from 35 s (bands at 55 k-points) to 62 s (bands at 278 k-points) on 16 vCPUs (AMD EPYC), summing to 4.7 min.", "r²SCAN single point with band energies (20 atoms, 72 k-points, bands at 2 k-points): 34 s on 4 vCPUs (AMD EPYC).", "BoltzTraP2, band interpolation and Boltzmann transport (20 atoms, 4 bands, 796 irreducible k-points): 30 s on 4 vCPUs (Intel Xeon).", "Together these used 79 vCPU-minutes."]}}